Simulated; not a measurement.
{"material": "P3₁21 BaZnO₂(01-12) on R-3m CuRhO₂(01-12)", "family": "junctions of semiconductors and insulators", "design": {"substrate": "CuRhO2", "film": "BaZnO2", "fit": 1}, "method": "One abrupt interface between two stoichiometric slabs in vacuum, at 0 K, with the film strained to the substrate. Indices are on the axes of each space group's standard setting. Each crystal was relaxed beforehand in r²SCAN+rVV10 in VASP. The learned potential PET-MAD ranked its faces and endings, and with D3 chose the arrangement, and but for magnetic metals and some other magnets set the film's thinning and inner displacements and each slab's far face, which DFT holds as they are. r²SCAN+rVV10 in our DFT code (PAW, 480 eV, dipole correction) relaxed up to 6 Å on each side of the interface, and the same atoms of each slab alone, for up to three pairs of endings. The values are those of the pair with the highest work of separation less the cost of its two cuts, which is the potential's less what the bare slabs gain in DFT. Band edges are those of the unstrained bulk crystals in HSE06, plus any spin–orbit shift from r²SCAN in VASP, lined up by the atoms' potentials in each slab's middle, and followed to the interface along any field there.", "check_against_measurements": {"summary": "The valence offsets were compared with published measurements on 103 pairs, whatever face was measured, and the conduction offsets on 40, many of them derived from measured gaps. They were 0.91 and 0.93 eV off (root mean square). Half of the valence offsets were within 0.38 eV, but 19 missed by over 1 eV, and the worst by 3.9 eV. Sorted afterwards, those with a face that is said to be made neutral by a partly filled plane, or with a warning of a field, did no better than predicting no change, and those with a gap of over 6 eV were about 1.2 eV off. The work and the dipole are unchecked. About a fifth of the library was added after this comparison: most of its magnets, ordered alloys and semimetals, every crystal of over 24 atoms, and those with Pr, Nd or a noble gas.", "properties": {"valence offset": {"bar": "missed, with a mean error in a change of 0.92 eV, against a bar of 0.35 and 1.76 for predicting no change", "least_change_taken_as_resolved": "0.95 eV"}, "conduction offset": {"bar": "missed, with a mean error in a change of 0.70 eV, against a bar of 0.35 and 1.42 for predicting no change", "least_change_taken_as_resolved": "0.95 eV"}}}, "known_limit": "Our DFT code often warns that a k-mesh, which is shifted off Γ, lacks the crystal's symmetry. For 107 bulk crystals with that warning, the HSE06 gaps were within 0.1 eV of VASP's. Its effect on the slabs is untested.", "warnings": ["Nothing tests how far the two crystals would react in time, or whether this interface could be grown. Other faces, endings or oxygen contents can give very different values."], "caution": "Some of these results are doubtful; see the notes after them.", "substrate": {"formula": "CuRhO2", "space_group": "R-3m", "lattice_lengths_A": [3.072, 3.072, 17.074], "face": "(01-12)", "cells_in_the_ending": 1, "outer_planes_before_relaxing": "O, CuRh at 0.5 Å, O at 1.1 Å, O at 2.5 Å", "on_the_relaxed_bare_face": "each element's outermost atom lies at a depth of 0.0 Å for O, 0.5 Å for Rh and 0.6 Å for Cu", "hse06_gap_eV": 2.29, "r2scan_rvv10_gap_without_spin_orbit_coupling_eV": 1.0, "spin_orbit_coupling_included": true, "bare_ionisation_energy_eV": 5.81, "bare_electron_affinity_eV": 3.52}, "film": {"formula": "BaZnO2", "space_group": "P3_121", "lattice_lengths_A": [5.863, 5.863, 6.701], "face": "(01-12)", "cells_in_the_ending": 1, "outer_planes_before_relaxing": "O, O at 0.3 Å, Ba₃Zn₂O at 1.2 Å, ZnO at 1.5 Å (the cut goes through a plane of O₂, and leaves it partly filled, with O)", "on_the_relaxed_bare_face": "each element's outermost atom lies at a depth of 0.0 Å for O, 0.8 Å for Ba and 1.0 Å for Zn", "note": "The lattice lengths are the unstrained crystal's, and the bare levels the strained film's.", "hse06_gap_eV": 3.98, "r2scan_rvv10_gap_without_spin_orbit_coupling_eV": 2.82, "spin_orbit_coupling_included": true, "bare_ionisation_energy_eV": 5.92, "bare_electron_affinity_eV": 1.94}, "fit": "1 cell of BaZnO₂(01-12) on 4 of CuRhO₂(01-12), with [2-1-10] along [01-1-1], in 73.3 Å² and 228 atoms; the film is strained by +1.7% and +1.0% in the plane and −1.2% along its normal", "values": {"valence_offset_eV": -0.58, "conduction_offset_eV": 1.11, "work_of_separation_J_per_m2": 1.74, "shortest_distance_across_A": 2.04, "interface_dipole_eV": -0.46, "alignment": "straddling (type I), with the lower conduction edge in CuRhO₂ and the higher valence edge in CuRhO₂"}, "standard_errors": {}, "definitions": {"valence_offset_eV": "The film's valence edge less the substrate's.", "conduction_offset_eV": "The film's conduction edge less the substrate's.", "work_of_separation_J_per_m2": "The energy to part the interface into two relaxed slabs, with the film still strained.", "shortest_distance_across_A": "The shortest distance between an atom of the substrate and one of the film.", "interface_dipole_eV": "How far joining raises the film's levels against the substrate's, from where a common vacuum level puts them."}, "search": ["the learned potential PET-MAD, with D3's dispersion, relaxed 32 placings, and has a work of separation of 1.85 J/m² for this one", "CuRhO₂ ends, before relaxing and in one cell of its face, in O, CuRh at 0.5 Å, O at 1.1 Å, O at 2.5 Å", "BaZnO₂ ends, before relaxing and in one cell of its face, in O, O at 0.3 Å, Ba₃Zn₂O at 1.2 Å, ZnO at 1.5 Å (the cut goes through a plane of O₂, and leaves it partly filled, with O)", "BaZnO₂ is chiral, and the search may have laid it in either hand"], "other_endings": [], "bonding": "shortest distance across 2.04 Å (O–Rh, the film's atom first); contacts within 1.17 times their covalent radii and 0.7 Å of both atoms' shortest: O–Rh 4.1 per nm² at 2.04–2.07 Å, Ba–O 5.5 per nm² at 2.67–2.92 Å, Zn–Rh 1.4 per nm² at 2.71 Å, Ba–Cu 5.5 per nm² at 3.10–3.23 Å", "structure": {"cell_A": [[0.0, 5.961, 0.0], [-12.288, 0.0, 0.0], [0.0, 0.0, 56.0]], "symbols": "O Cu Rh O O Cu Rh O O Cu Rh O O Cu Rh O O Cu Rh O O Cu Rh O O Cu Rh O O Cu Rh O O Cu Rh O O Cu Rh O O Cu Rh O O Cu Rh O O Cu Rh O O Cu Rh O O Cu Rh O O Cu Rh O O Cu Rh O O Cu Rh O O Cu Rh O O Cu Rh O O Cu Rh O O Cu Rh O O Cu Rh O O Cu Rh O O Cu Rh O O Cu Rh O O Cu Rh O O Cu Rh O O Cu Rh O O Cu Rh O O Cu Rh O O Cu Rh O O Cu Rh O O Cu Rh O O Cu Rh O O Cu Rh O O O Zn O Ba Ba Zn Ba O Zn O O O O Zn O Ba Ba Zn Ba O Zn O O O O Zn O Ba Ba Zn Ba O Zn O O O O Zn O Ba Ba Zn Ba O Zn O O O O Zn O Ba Ba Zn Ba O Zn O O O O Zn O Ba Ba Zn Ba O Zn O O O O Zn O Ba Ba Zn Ba O Zn O O", "substrate_atoms": 144, "positions_from_the_learned_potential_A": [[-9.22, 1.34, 7.58], [-9.22, 5.63, 8.24], [-7.68, 2.52, 8.06], [-9.22, 3.83, 8.58], [-7.68, 2.16, 10.02], [-7.68, 0.38, 10.48], [-9.22, 3.39, 10.57], [-7.68, 4.62, 11.12], [-9.22, 2.96, 12.58], [-9.22, 1.21, 13.12], [-7.68, 4.19, 13.12], [-9.22, 5.43, 13.67], [-7.68, 3.75, 15.12], [-7.68, 2.0, 15.66], [-9.22, 4.98, 15.66], [-7.68, 0.26, 16.21], [-9.22, 4.54, 17.66], [-9.22, 2.8, 18.2], [-7.68, 5.78, 18.2], [-9.22, 1.05, 18.75], [-7.68, 5.33, 20.2], [-7.68, 3.59, 20.74], [-9.22, 0.61, 20.74], [-7.68, 1.84, 21.29], [-6.14, 0.16, 22.74], [-9.22, 4.38, 23.28], [-7.68, 1.4, 23.28], [-9.22, 2.63, 23.83], [-7.7, 0.93, 25.28], [-7.71, 5.15, 25.86], [-9.22, 2.17, 25.85], [-7.7, 3.4, 26.41], [-6.12, 1.66, 27.77], [-9.11, 5.8, 28.12], [-7.63, 2.86, 28.42], [-9.16, 4.16, 28.97], [-6.15, 1.34, 7.58], [-6.15, 5.63, 8.24], [-4.61, 2.52, 8.06], [-6.15, 3.83, 8.58], [-4.61, 2.16, 10.02], [-4.61, 0.38, 10.48], [-6.14, 3.39, 10.57], [-4.61, 4.62, 11.12], [-6.14, 2.96, 12.58], [-6.14, 1.21, 13.12], [-4.61, 4.19, 13.12], [-6.14, 5.43, 13.67], [-4.61, 3.75, 15.12], [-4.61, 2.0, 15.66], [-6.14, 4.98, 15.66], [-4.61, 0.26, 16.21], [-6.14, 4.54, 17.66], [-6.14, 2.8, 18.2], [-4.61, 5.78, 18.2], [-6.14, 1.05, 18.75], [-4.61, 5.33, 20.2], [-4.61, 3.59, 20.74], [-6.14, 0.61, 20.74], [-4.61, 1.84, 21.29], [-3.07, 0.16, 22.74], [-6.14, 4.38, 23.28], [-4.61, 1.4, 23.28], [-6.14, 2.63, 23.83], [-4.61, 0.97, 25.26], [-4.61, 5.17, 25.71], [-6.15, 2.19, 25.81], [-4.62, 3.43, 26.19], [-3.1, 1.71, 27.76], [-6.13, 5.78, 27.9], [-4.62, 2.93, 28.38], [-6.13, 4.17, 28.77], [-3.08, 1.34, 7.58], [-3.08, 5.63, 8.24], [-1.54, 2.52, 8.06], [-3.08, 3.83, 8.58], [-1.54, 2.16, 10.02], [-1.53, 0.38, 10.48], [-3.07, 3.39, 10.57], [-1.54, 4.62, 11.12], [-3.07, 2.96, 12.58], [-3.07, 1.21, 13.12], [-1.54, 4.19, 13.12], [-3.07, 5.43, 13.67], [-1.54, 3.75, 15.12], [-1.54, 2.0, 15.66], [-3.07, 4.98, 15.66], [-1.54, 0.26, 16.21], [-3.07, 4.54, 17.66], [-3.07, 2.8, 18.2], [-1.54, 5.78, 18.2], [-3.07, 1.05, 18.75], [-1.54, 5.33, 20.2], [-1.54, 3.59, 20.74], [-3.07, 0.61, 20.74], [-1.54, 1.84, 21.29], [-0.0, 0.16, 22.74], [-3.07, 4.38, 23.28], [-1.54, 1.4, 23.28], [-3.07, 2.63, 23.83], [-1.52, 0.95, 25.28], [-1.51, 5.17, 25.83], [-3.07, 2.21, 25.8], [-1.52, 3.43, 26.37], [-0.02, 1.7, 27.84], [-3.14, 5.85, 27.89], [-1.6, 2.95, 28.39], [-3.13, 4.22, 28.71], [-0.0, 1.34, 7.58], [-0.0, 5.63, 8.24], [-10.76, 2.52, 8.06], [-0.0, 3.83, 8.58], [-10.75, 2.16, 10.02], [-10.75, 0.38, 10.48], [-0.0, 3.39, 10.57], [-10.75, 4.62, 11.12], [-12.29, 2.96, 12.58], [-12.29, 1.21, 13.12], [-10.75, 4.19, 13.12], [-12.29, 5.43, 13.67], [-10.75, 3.75, 15.12], [-10.75, 2.0, 15.66], [-12.29, 4.98, 15.66], [-10.75, 0.26, 16.21], [-12.29, 4.54, 17.66], [-12.29, 2.8, 18.2], [-10.75, 5.78, 18.2], [-12.29, 1.05, 18.75], [-10.75, 5.33, 20.2], [-10.75, 3.59, 20.74], [-12.29, 0.61, 20.74], [-10.75, 1.84, 21.29], [-9.22, 0.16, 22.74], [-12.29, 4.38, 23.28], [-10.75, 1.4, 23.28], [-12.29, 2.63, 23.83], [-10.75, 0.94, 25.29], [-10.75, 5.16, 25.88], [-12.28, 2.19, 25.85], [-10.75, 3.41, 26.43], [-9.21, 1.66, 27.84], [-0.06, 5.84, 28.06], [-10.76, 2.94, 28.45], [-0.03, 4.21, 28.89], [-3.41, 1.17, 48.42], [-11.71, 4.51, 48.06], [-11.39, 2.89, 47.36], [-5.99, 2.41, 47.34], [-5.36, 5.83, 47.61], [-1.53, 5.79, 47.57], [-7.68, 3.07, 47.14], [-9.78, 5.83, 47.32], [-9.43, 2.51, 47.16], [-3.92, 2.55, 47.31], [-3.51, 4.22, 46.49], [-12.07, 1.5, 46.32], [-7.48, 4.77, 46.11], [-3.87, 1.3, 45.43], [-3.34, 5.51, 44.92], [-10.17, 5.42, 44.75], [-9.82, 2.78, 44.53], [-5.69, 2.89, 44.67], [-11.92, 0.27, 44.72], [-1.77, 2.72, 44.72], [-1.35, 5.4, 44.6], [-8.15, 5.53, 44.48], [-7.74, 1.29, 43.74], [-4.08, 4.6, 43.4], [-11.65, 1.6, 43.19], [-8.08, 4.27, 42.85], [-7.62, 2.53, 42.17], [-2.14, 2.42, 42.07], [-1.79, 5.72, 41.96], [-10.03, 5.83, 41.93], [-3.87, 3.27, 41.94], [-5.97, 5.74, 41.92], [-5.61, 2.45, 41.83], [-0.15, 2.52, 41.7], [-12.02, 4.26, 41.0], [-8.38, 1.64, 40.66], [-3.65, 4.58, 40.43], [-0.07, 1.29, 40.09], [-11.9, 5.51, 39.4], [-6.42, 5.4, 39.31], [-6.07, 2.74, 39.2], [-2.02, 2.85, 39.17], [-8.15, 0.29, 39.18], [-10.25, 2.76, 39.15], [-9.89, 5.43, 39.06], [-4.43, 5.5, 38.94], [-4.01, 1.28, 38.24], [-0.37, 4.62, 37.89], [-7.93, 1.6, 37.66], [-4.35, 4.27, 37.33], [-3.89, 2.53, 36.64], [-10.7, 2.42, 36.54], [-10.35, 5.72, 36.43], [-6.3, 5.83, 36.4], [-0.15, 3.27, 36.41], [-2.24, 5.74, 36.39], [-1.89, 2.45, 36.3], [-8.71, 2.52, 36.18], [-8.29, 4.26, 35.48], [-4.65, 1.64, 35.13], [-12.12, 4.64, 35.02], [-8.67, 1.23, 34.51], [-8.2, 5.41, 33.87], [-2.55, 5.49, 33.85], [-2.51, 2.51, 33.62], [-10.66, 2.84, 33.73], [-4.38, 5.58, 33.31], [-6.32, 2.54, 33.46], [-6.25, 5.36, 33.63], [-0.6, 5.5, 33.52], [-0.11, 1.2, 32.64], [-8.9, 4.46, 32.25], [-4.4, 1.0, 31.85], [-0.25, 4.23, 32.08], [-0.26, 2.54, 31.15], [-7.45, 2.11, 30.34], [-6.47, 5.56, 30.97], [-2.33, 5.44, 30.91], [-8.94, 3.06, 30.9], [-10.79, 5.67, 30.89], [-10.71, 2.36, 30.42], [-4.05, 2.5, 30.73], [-4.29, 3.94, 31.99], [-1.94, 2.26, 30.27]], "relaxed_positions_A": [[-9.22, 1.34, 7.58], [-9.22, 5.63, 8.24], [-7.68, 2.52, 8.06], [-9.22, 3.83, 8.58], [-7.68, 2.16, 10.02], [-7.68, 0.38, 10.48], [-9.22, 3.39, 10.57], [-7.68, 4.62, 11.12], [-9.22, 2.96, 12.58], [-9.22, 1.21, 13.12], [-7.68, 4.19, 13.12], [-9.22, 5.43, 13.67], [-7.68, 3.75, 15.12], [-7.68, 2.0, 15.66], [-9.22, 4.98, 15.66], [-7.68, 0.26, 16.21], [-9.22, 4.54, 17.66], [-9.22, 2.8, 18.2], [-7.68, 5.78, 18.2], [-9.22, 1.05, 18.75], [-7.68, 5.33, 20.2], [-7.68, 3.59, 20.74], [-9.22, 0.61, 20.74], [-7.68, 1.84, 21.29], [-6.14, 0.16, 22.74], [-9.22, 4.38, 23.28], [-7.68, 1.4, 23.28], [-9.22, 2.63, 23.83], [-7.69, 0.94, 25.28], [-7.71, 5.15, 25.84], [-9.23, 2.17, 25.85], [-7.7, 3.41, 26.4], [-6.16, 1.64, 27.76], [-9.13, 5.8, 28.11], [-7.65, 2.87, 28.42], [-9.18, 4.16, 28.96], [-6.15, 1.34, 7.58], [-6.15, 5.63, 8.24], [-4.61, 2.52, 8.06], [-6.15, 3.83, 8.58], [-4.61, 2.16, 10.02], [-4.61, 0.38, 10.48], [-6.14, 3.39, 10.57], [-4.61, 4.62, 11.12], [-6.14, 2.96, 12.58], [-6.14, 1.21, 13.12], [-4.61, 4.19, 13.12], [-6.14, 5.43, 13.67], [-4.61, 3.75, 15.12], [-4.61, 2.0, 15.66], [-6.14, 4.98, 15.66], [-4.61, 0.26, 16.21], [-6.14, 4.54, 17.66], [-6.14, 2.8, 18.2], [-4.61, 5.78, 18.2], [-6.14, 1.05, 18.75], [-4.61, 5.33, 20.2], [-4.61, 3.59, 20.74], [-6.14, 0.61, 20.74], [-4.61, 1.84, 21.29], [-3.07, 0.16, 22.74], [-6.14, 4.38, 23.28], [-4.61, 1.4, 23.28], [-6.14, 2.63, 23.83], [-4.61, 0.94, 25.27], [-4.61, 5.16, 25.85], [-6.16, 2.18, 25.82], [-4.61, 3.39, 26.34], [-3.09, 1.68, 27.76], [-6.17, 5.78, 27.9], [-4.65, 2.94, 28.32], [-6.15, 4.15, 28.74], [-3.08, 1.34, 7.58], [-3.08, 5.63, 8.24], [-1.54, 2.52, 8.06], [-3.08, 3.83, 8.58], [-1.54, 2.16, 10.02], [-1.53, 0.38, 10.48], [-3.07, 3.39, 10.57], [-1.54, 4.62, 11.12], [-3.07, 2.96, 12.58], [-3.07, 1.21, 13.12], [-1.54, 4.19, 13.12], [-3.07, 5.43, 13.67], [-1.54, 3.75, 15.12], [-1.54, 2.0, 15.66], [-3.07, 4.98, 15.66], [-1.54, 0.26, 16.21], [-3.07, 4.54, 17.66], [-3.07, 2.8, 18.2], [-1.54, 5.78, 18.2], [-3.07, 1.05, 18.75], [-1.54, 5.33, 20.2], [-1.54, 3.59, 20.74], [-3.07, 0.61, 20.74], [-1.54, 1.84, 21.29], [0.0, 0.16, 22.74], [-3.07, 4.38, 23.28], [-1.54, 1.4, 23.28], [-3.07, 2.63, 23.83], [-1.53, 0.95, 25.27], [-1.52, 5.17, 25.83], [-3.06, 2.19, 25.81], [-1.52, 3.42, 26.37], [-0.02, 1.7, 27.83], [-3.14, 5.83, 27.92], [-1.6, 2.94, 28.38], [-3.14, 4.19, 28.72], [-0.0, 1.34, 7.58], [-0.0, 5.63, 8.24], [-10.76, 2.52, 8.06], [-0.0, 3.83, 8.58], [-10.75, 2.16, 10.02], [-10.75, 0.38, 10.48], [-0.0, 3.39, 10.57], [-10.75, 4.62, 11.12], [-12.29, 2.96, 12.58], [-12.29, 1.21, 13.12], [-10.75, 4.19, 13.12], [-12.29, 5.43, 13.67], [-10.75, 3.75, 15.12], [-10.75, 2.0, 15.66], [-12.29, 4.98, 15.66], [-10.75, 0.26, 16.21], [-12.29, 4.54, 17.66], [-12.29, 2.8, 18.2], [-10.75, 5.78, 18.2], [-12.29, 1.05, 18.75], [-10.75, 5.33, 20.2], [-10.75, 3.59, 20.74], [-12.29, 0.61, 20.74], [-10.75, 1.84, 21.29], [-9.22, 0.16, 22.74], [-12.29, 4.38, 23.28], [-10.75, 1.4, 23.28], [-12.29, 2.63, 23.83], [-10.75, 0.93, 25.28], [-10.76, 5.15, 25.87], [-12.28, 2.18, 25.84], [-10.76, 3.4, 26.43], [-9.22, 1.65, 27.83], [-0.07, 5.83, 28.05], [-10.76, 2.93, 28.44], [-0.04, 4.2, 28.89], [-3.36, 1.17, 48.41], [-11.66, 4.51, 48.06], [-11.34, 2.89, 47.36], [-5.94, 2.41, 47.34], [-5.31, 5.83, 47.6], [-1.48, 5.79, 47.57], [-7.63, 3.07, 47.14], [-9.73, 5.83, 47.31], [-9.38, 2.51, 47.16], [-3.87, 2.55, 47.31], [-3.46, 4.22, 46.49], [-12.02, 1.5, 46.32], [-7.43, 4.77, 46.11], [-3.82, 1.3, 45.42], [-3.29, 5.51, 44.92], [-10.12, 5.43, 44.75], [-9.77, 2.78, 44.53], [-5.64, 2.9, 44.67], [-11.87, 0.27, 44.71], [-1.72, 2.72, 44.72], [-1.3, 5.4, 44.6], [-8.1, 5.53, 44.48], [-7.69, 1.29, 43.74], [-4.03, 4.6, 43.39], [-11.6, 1.6, 43.19], [-8.03, 4.27, 42.85], [-7.57, 2.53, 42.17], [-2.09, 2.42, 42.07], [-1.73, 5.73, 41.96], [-9.98, 5.83, 41.93], [-3.82, 3.27, 41.94], [-5.92, 5.74, 41.92], [-5.56, 2.45, 41.82], [-0.1, 2.52, 41.7], [-11.97, 4.26, 41.0], [-8.33, 1.64, 40.66], [-3.6, 4.58, 40.42], [-0.02, 1.29, 40.09], [-11.85, 5.52, 39.4], [-6.37, 5.4, 39.3], [-6.01, 2.74, 39.19], [-1.97, 2.85, 39.16], [-8.1, 0.29, 39.17], [-10.2, 2.76, 39.15], [-9.84, 5.43, 39.06], [-4.38, 5.5, 38.94], [-3.96, 1.28, 38.24], [-0.32, 4.62, 37.89], [-7.88, 1.6, 37.66], [-4.3, 4.27, 37.32], [-3.84, 2.53, 36.64], [-10.65, 2.42, 36.54], [-10.29, 5.73, 36.43], [-6.25, 5.83, 36.4], [-0.1, 3.27, 36.41], [-2.19, 5.74, 36.39], [-1.84, 2.45, 36.3], [-8.66, 2.52, 36.17], [-8.24, 4.26, 35.47], [-4.6, 1.64, 35.13], [-12.1, 4.62, 34.99], [-8.6, 1.26, 34.49], [-8.16, 5.43, 33.87], [-2.53, 5.47, 33.84], [-2.37, 2.63, 33.73], [-10.58, 2.86, 33.73], [-4.35, 5.72, 33.38], [-6.29, 2.61, 33.46], [-6.2, 5.37, 33.63], [-0.56, 5.55, 33.53], [-0.13, 1.27, 32.68], [-8.87, 4.5, 32.24], [-4.38, 1.04, 31.83], [-0.26, 4.28, 32.06], [-0.24, 2.59, 31.17], [-7.45, 2.11, 30.33], [-6.44, 5.59, 30.98], [-2.31, 5.5, 30.92], [-8.93, 3.09, 30.9], [-10.78, 5.69, 30.86], [-10.71, 2.38, 30.44], [-3.8, 2.55, 30.87], [-4.29, 4.04, 31.89], [-1.92, 2.25, 30.27]], "largest_force_eV_per_A": 0.039}, "notes_on_the_results": {"warnings": ["BaZnO₂'s bare levels, and so the dipole, are those of its partly filled plane, and may be far from a real surface's. So may the line-up, where the crystals hardly bond.", "The joined cell has rearranged, moving an atom of O in BaZnO₂ by 2.0 Å, and another search could end elsewhere.", "The crystals have begun to react or mix, and the values include that. These atoms have lost at least half of their shortest bonds to their own crystal, and are bonded to the other: 1 O of BaZnO₂ (from Zn to Rh)."]}, "run_times": ["structure search with the learned potential PET-MAD and D3 (228 atoms): 539 s on 16 vCPUs (Intel Xeon).", "r²SCAN+rVV10 potentials and edges of a bulk crystal in our DFT code, 2 runs (4 to 12 atoms): 7 to 10 s each on 16 vCPUs (AMD EPYC, Intel Xeon).", "HSE06 band edges of a bulk crystal in our DFT code, 2 runs (4 to 12 atoms): 7 to 13 s each on 16 vCPUs (AMD EPYC).", "r²SCAN+rVV10 relaxation of a slab in our DFT code, 4 runs (84 to 228 atoms): 89 to 4,477 s each on 16 vCPUs (AMD EPYC, Intel Xeon).", "r²SCAN+rVV10 single point of a slab in our DFT code, 3 runs (84 to 228 atoms): 55 to 900 s each on 16 vCPUs (AMD EPYC, Intel Xeon)."]}